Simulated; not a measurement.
{"material": "amorphous As₅₄Se₃₄Te₁₂", "family": "chalcogenide glasses", "design": {"Ge": 0, "As": 54, "Sb": 0, "Si": 0, "Ga": 0, "chalcogens": {"Se": 74, "Te": 26}}, "nominal_atomic_percent": {"As": 54, "Se": 34.04, "Te": 11.96}, "method": "One small cell of this glass, which a learned potential quenched from the melt. r²SCAN-D3 in the DFT code relaxed the atoms without spin, in a cell whose volume the potential had set, and HSE06 was run on the result. A gap lies between a cell's highest filled and lowest empty levels at Γ. The gap without tail states leaves about four orbitals per hundred atoms out of each band. The formation energy is from the elements' crystals, with no correction. The quench is many orders of magnitude faster than any real melt's, and the glass has no hydrogen or pores, so a deposited film may be denser or lighter. This composition may crystallise or unmix when it is really melted. In tests r²SCAN-D3 lowered the potential's resting cells by 20 to 75 meV/atom, so the potential's structures are approximate.", "check_against_measurements": "None of these values has been checked against measurements.", "atoms_in_the_cell": {"As": 44, "Se": 27, "Te": 10}, "shows_crystalline_order": false, "formation_energy_ev_per_atom": 0.059, "r2scan_gap_ev": 0.364, "r2scan_gap_without_tail_states_ev": 1.24, "hse06_gap_ev": 0.6, "hse06_gap_without_tail_states_ev": 1.634, "relaxation": {"converged": true, "steps": 12, "energy_change_ev": -2.05, "largest_force_left_ev_per_angstrom": 0.039}, "structure_from_the_learned_potential": {"cubic_cell_side_angstrom": 13.471, "positions_angstrom": {"As": [[11.951, 5.309, 13.193], [4.427, 10.792, 11.092], [9.746, 0.005, 4.178], [1.465, 11.701, 1.232], [7.586, 5.293, 7.036], [13.335, 7.476, 4.956], [11.284, 6.451, 3.733], [13.187, 4.902, 7.47], [12.351, 0.365, 1.158], [3.935, 5.321, 1.08], [8.242, 0.464, 7.958], [7.101, 11.189, 8.93], [5.99, 7.106, 4.66], [11.495, 1.886, 8.381], [10.663, 2.191, 1.657], [2.53, 1.829, 2.231], [8.729, 7.788, 1.251], [0.196, 9.105, 3.064], [2.801, 5.35, 5.837], [11.639, 10.492, 3.266], [1.77, 2.152, 7.906], [12.459, 3.942, 1.741], [4.222, 12.882, 9.754], [12.929, 12.453, 4.098], [8.678, 12.16, 2.38], [5.966, 8.056, 12.858], [6.743, 0.325, 2.279], [12.867, 10.947, 12.207], [6.188, 0.819, 6.596], [6.009, 3.134, 9.057], [11.268, 10.039, 5.672], [4.207, 5.535, 11.095], [0.997, 8.762, 12.345], [9.853, 6.385, 6.781], [13.148, 2.556, 6.64], [9.493, 4.859, 12.863], [0.545, 11.635, 10.098], [1.828, 9.49, 10.084], [9.185, 11.444, 5.835], [11.617, 4.214, 9.287], [3.44, 13.248, 1.107], [1.6, 4.387, 9.007], [5.841, 5.569, 12.958], [1.545, 11.139, 3.663]], "Se": [[0.253, 8.244, 8.661], [11.512, 13.105, 12.523], [8.787, 9.887, 7.889], [7.421, 1.422, 10.007], [9.476, 7.706, 4.786], [6.336, 8.467, 1.719], [4.413, 2.94, 1.195], [2.39, 5.573, 12.696], [7.5, 5.023, 9.441], [5.663, 9.364, 9.615], [3.007, 2.864, 5.989], [4.734, 5.086, 4.393], [4.798, 12.524, 2.974], [0.024, 3.608, 10.657], [11.109, 10.021, 10.849], [1.17, 5.651, 4.042], [9.519, 2.337, 7.068], [4.412, 3.137, 10.865], [2.639, 9.764, 0.339], [12.787, 11.787, 6.405], [6.152, 7.218, 7.059], [8.608, 5.363, 1.582], [7.589, 1.212, 4.473], [9.843, 2.459, 12.901], [7.924, 10.534, 3.991], [10.726, 4.673, 5.302], [8.331, 7.986, 12.345]], "Te": [[2.471, 8.529, 6.407], [2.105, 13.426, 11.208], [11.772, 7.633, 10.201], [6.167, 12.013, 12.761], [4.029, 8.86, 4.18], [11.813, 7.659, 0.78], [0.651, 2.288, 0.362], [8.403, 11.771, 11.255], [5.483, 11.764, 6.263], [3.06, 11.996, 7.584]]}}, "structure_relaxed_by_dft": {"cubic_cell_side_angstrom": 13.471, "positions_angstrom": {"As": [[11.908, 5.485, 13.449], [4.277, 10.897, 11.042], [9.773, 12.917, 3.526], [1.48, 11.74, 1.412], [7.677, 5.424, 6.977], [0.392, 7.425, 5.094], [11.574, 6.388, 3.86], [13.128, 4.934, 7.16], [11.937, 0.436, 1.022], [3.831, 5.322, 0.724], [8.382, 0.294, 7.859], [7.28, 11.238, 9.128], [5.96, 7.043, 4.599], [11.632, 1.859, 8.224], [10.317, 2.337, 1.537], [2.544, 1.974, 2.074], [8.583, 7.824, 1.632], [0.458, 9.035, 3.122], [3.229, 5.04, 5.719], [11.839, 10.417, 3.515], [1.788, 2.293, 7.929], [12.203, 3.926, 1.891], [4.0, 13.026, 9.729], [13.173, 12.417, 4.253], [8.308, 11.252, 2.511], [5.817, 8.117, 13.001], [6.809, 13.221, 2.129], [12.83, 10.812, 12.581], [6.487, 0.564, 6.239], [6.214, 3.214, 8.714], [11.463, 9.988, 5.915], [4.438, 5.642, 10.76], [0.883, 8.752, 12.489], [9.986, 6.427, 6.78], [13.252, 2.534, 6.466], [9.474, 5.133, 12.966], [0.202, 11.599, 10.384], [1.697, 9.574, 10.246], [9.379, 11.348, 6.036], [11.506, 4.233, 8.949], [3.39, 13.29, 1.077], [1.59, 4.635, 8.762], [5.876, 5.628, 12.816], [1.753, 11.048, 3.804]], "Se": [[0.06, 8.367, 8.862], [11.442, 0.007, 12.302], [8.925, 9.89, 8.051], [7.34, 1.367, 9.751], [9.835, 7.803, 4.729], [5.961, 8.343, 1.885], [4.211, 2.919, 0.636], [2.493, 5.637, 12.186], [7.673, 5.061, 9.348], [5.738, 9.494, 9.815], [3.294, 2.656, 6.089], [5.07, 4.83, 4.207], [4.66, 12.702, 3.041], [13.411, 4.16, 10.444], [10.964, 9.84, 11.329], [1.418, 5.461, 4.094], [9.702, 1.998, 6.773], [4.558, 3.236, 10.463], [2.587, 9.829, 0.431], [12.741, 12.023, 6.59], [6.047, 7.171, 7.01], [8.579, 5.382, 1.718], [7.872, 0.889, 4.144], [9.636, 2.776, 12.753], [7.676, 10.241, 4.643], [10.642, 4.619, 5.303], [8.228, 8.36, 12.79]], "Te": [[2.444, 8.433, 6.608], [1.841, 0.06, 11.129], [11.839, 7.572, 10.588], [5.92, 12.468, 12.555], [3.94, 8.711, 4.3], [11.449, 7.772, 1.136], [0.413, 2.387, 0.473], [8.39, 11.865, 11.477], [5.439, 11.625, 6.317], [2.975, 12.385, 7.373]]}}, "run_times": ["a learned potential's quench at 0.5 K/ps in LAMMPS, 4 melts to a run, 4 runs (400 atoms): 4,706 to 7,000 s each on 4 vCPUs (AMD EPYC, Intel Xeon).", "a learned potential's quench of 6 small cells in LAMMPS (82 atoms): 233 s on 4 vCPUs (AMD EPYC).", "r²SCAN-D3 relaxation, 6 runs (80 to 82 atoms): 232 to 353 s each on 16 vCPUs (AMD EPYC, Intel Xeon).", "r²SCAN-D3 single point, 6 runs (80 to 82 atoms): 9 to 39 s each on 16 vCPUs (AMD EPYC, Intel Xeon).", "HSE06 single point, 6 runs (80 to 82 atoms): 39 to 99 s each on 16 vCPUs (AMD EPYC, Intel Xeon)."]}